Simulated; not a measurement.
{"material": "Cmc2₁ Sr₂Nb₂O₇(010) on Pnma YScO₃(001)", "family": "junctions of semiconductors and insulators", "design": {"substrate": "YScO3", "film": "Sr2Nb2O7", "fit": 1}, "method": "One abrupt interface between two stoichiometric slabs in vacuum, at 0 K, with the film strained to the substrate. Indices are on the axes of each space group's standard setting. Each crystal was relaxed beforehand in r²SCAN+rVV10 in VASP. The learned potential PET-MAD ranked its faces and endings, and with D3 chose the arrangement, and but for magnetic metals and some other magnets set the film's thinning and inner displacements and each slab's far face, which DFT holds as they are. r²SCAN+rVV10 in our DFT code (PAW, 480 eV, dipole correction) relaxed up to 6 Å on each side of the interface, and the same atoms of each slab alone, for up to three pairs of endings. The values are those of the pair with the highest work of separation less the cost of its two cuts, which is the potential's less what the bare slabs gain in DFT. Band edges are those of the unstrained bulk crystals in HSE06, plus any spin–orbit shift from r²SCAN in VASP, lined up by the atoms' potentials in each slab's middle, and followed to the interface along any field there.", "check_against_measurements": {"summary": "The valence offsets were compared with published measurements on 103 pairs, whatever face was measured, and the conduction offsets on 40, many of them derived from measured gaps. They were 0.91 and 0.93 eV off (root mean square). Half of the valence offsets were within 0.38 eV, but 19 missed by over 1 eV, and the worst by 3.9 eV. Sorted afterwards, those with a face that is said to be made neutral by a partly filled plane, or with a warning of a field, did no better than predicting no change, and those with a gap of over 6 eV were about 1.2 eV off. The work and the dipole are unchecked. About a fifth of the library was added after this comparison: most of its magnets, ordered alloys and semimetals, every crystal of over 24 atoms, and those with Pr, Nd or a noble gas.", "properties": {"valence offset": {"bar": "missed, with a mean error in a change of 0.92 eV, against a bar of 0.35 and 1.76 for predicting no change", "least_change_taken_as_resolved": "0.95 eV"}, "conduction offset": {"bar": "missed, with a mean error in a change of 0.70 eV, against a bar of 0.35 and 1.42 for predicting no change", "least_change_taken_as_resolved": "0.95 eV"}}}, "known_limit": "Our DFT code often warns that a k-mesh, which is shifted off Γ, lacks the crystal's symmetry. For 107 bulk crystals with that warning, the HSE06 gaps were within 0.1 eV of VASP's. Its effect on the slabs is untested.", "warnings": ["Nothing tests how far the two crystals would react in time, or whether this interface could be grown. Other faces, endings or oxygen contents can give very different values."], "substrate": {"formula": "YScO3", "space_group": "Pnma", "lattice_lengths_A": [5.715, 7.888, 5.417], "face": "(001)", "cells_in_the_ending": 1, "outer_planes_before_relaxing": "O₂, O at 0.3 Å, Y₂Sc₂ at 1.0 Å, O at 1.7 Å", "on_the_relaxed_bare_face": "each element's outermost atom lies at a depth of 0.0 Å for O, 0.7 Å for Y and 0.8 Å for Sc", "hse06_gap_eV": 6.3, "r2scan_rvv10_gap_without_spin_orbit_coupling_eV": 5.03, "spin_orbit_coupling_included": true, "bare_ionisation_energy_eV": 6.72, "bare_electron_affinity_eV": 0.42}, "film": {"formula": "Sr2Nb2O7", "space_group": "Cmc2_1", "lattice_lengths_A": [3.961, 26.652, 5.713], "face": "(010)", "cells_in_the_ending": 1, "outer_planes_before_relaxing": "SrO, O at 0.4 Å, Nb at 1.4 Å, O at 1.7 Å", "on_the_relaxed_bare_face": "each element's outermost atom lies at a depth of 0.0 Å for O, 0.7 Å for Sr and 1.3 Å for Nb", "note": "The lattice lengths are the unstrained crystal's, and the bare levels the strained film's.", "hse06_gap_eV": 4.05, "r2scan_rvv10_gap_without_spin_orbit_coupling_eV": 3.18, "spin_orbit_coupling_included": true, "bare_ionisation_energy_eV": 7.69, "bare_electron_affinity_eV": 3.64}, "fit": "2 cells of Sr₂Nb₂O₇(010) on 1 of YScO₃(001), with [001] along [100], in 45.1 Å² and 158 atoms; the film is strained by +0.0% and −0.4% in the plane and +0.4% along its normal", "values": {"valence_offset_eV": -1.9, "conduction_offset_eV": -4.15, "work_of_separation_J_per_m2": 1.35, "shortest_distance_across_A": 2.36, "interface_dipole_eV": -0.93, "alignment": "staggered (type II), with the lower conduction edge in Sr₂Nb₂O₇ and the higher valence edge in YScO₃"}, "standard_errors": {}, "definitions": {"valence_offset_eV": "The film's valence edge less the substrate's.", "conduction_offset_eV": "The film's conduction edge less the substrate's.", "work_of_separation_J_per_m2": "The energy to part the interface into two relaxed slabs, with the film still strained.", "shortest_distance_across_A": "The shortest distance between an atom of the substrate and one of the film.", "interface_dipole_eV": "How far joining raises the film's levels against the substrate's, from where a common vacuum level puts them."}, "search": ["the learned potential PET-MAD, with D3's dispersion, relaxed 32 placings, and has a work of separation of 1.46 J/m² for this one", "YScO₃ ends, before relaxing and in one cell of its face, in O₂, O at 0.3 Å, Y₂Sc₂ at 1.0 Å, O at 1.7 Å", "Sr₂Nb₂O₇ ends, before relaxing and in one cell of its face, in SrO, O at 0.4 Å, Nb at 1.4 Å, O at 1.7 Å"], "other_endings": [], "bonding": "shortest distance across 2.36 Å (O–Y, the film's atom first); contacts within 1.17 times their covalent radii and 0.7 Å of both atoms' shortest: O–Y 4.4 per nm² at 2.36–2.44 Å, Sr–O 4.4 per nm² at 2.37 Å", "structure": {"cell_A": [[5.715, 0.0, 0.0], [0.0, 7.888, 0.0], [0.0, 0.0, 57.6]], "symbols": "O O O Y Sc Sc Y O O O O O O Y Sc Sc Y O O O O O O Y Sc Sc Y O O O O O O Y Sc Sc Y O O O O O O Y Sc Sc Y O O O O O O Y Sc Sc Y O O O O O O Y Sc Sc Y O O O O Sr O Nb O O O Nb Sr O O O O Sr Nb O O O Nb O Sr O O Sr O Nb O O O Nb Sr O O O O Sr Nb O O O Nb O Sr O O Sr O Nb O O O Nb Sr O O O O Sr Nb O O O Nb O Sr O O Sr O Nb O O O Nb Sr O O O O Sr Nb O O O Nb O Sr O", "substrate_atoms": 70, "positions_from_the_learned_potential_A": [[2.09, 3.76, 6.66], [2.09, 0.18, 6.66], [0.33, 5.92, 6.92], [3.08, 1.97, 7.4], [0.22, 7.85, 7.45], [0.22, 3.98, 7.44], [2.61, 5.92, 7.43], [5.35, 1.97, 7.69], [4.06, 4.49, 8.51], [4.07, 7.34, 8.51], [1.08, 4.36, 9.2], [1.09, 7.46, 9.2], [2.53, 1.97, 9.47], [5.36, 5.91, 9.98], [2.9, 7.87, 10.15], [2.9, 3.96, 10.15], [0.38, 1.97, 10.26], [3.2, 5.92, 10.85], [4.61, 3.38, 11.19], [4.61, 0.57, 11.19], [1.76, 3.41, 11.82], [1.76, 0.53, 11.82], [0.33, 5.92, 12.14], [3.22, 1.97, 12.74], [0.0, 0.0, 12.84], [0.0, 3.94, 12.84], [2.49, 5.92, 12.95], [5.39, 1.97, 13.55], [3.96, 4.48, 13.87], [3.96, 7.36, 13.87], [1.1, 4.48, 14.53], [1.1, 7.36, 14.53], [2.53, 1.97, 14.85], [5.35, 5.92, 15.45], [2.86, 0.0, 15.55], [2.86, 3.94, 15.55], [0.36, 1.97, 15.66], [3.18, 5.92, 16.26], [4.61, 3.41, 16.58], [4.61, 0.53, 16.58], [1.76, 3.41, 17.24], [1.76, 0.53, 17.24], [0.33, 5.92, 17.56], [3.22, 1.97, 18.16], [0.0, 0.0, 18.26], [0.0, 3.94, 18.26], [2.49, 5.92, 18.36], [5.39, 1.97, 18.96], [3.96, 4.48, 19.29], [3.96, 7.36, 19.29], [1.16, 4.51, 19.89], [1.16, 7.32, 19.89], [2.54, 1.97, 20.3], [5.34, 5.92, 20.84], [2.84, 7.88, 20.98], [2.84, 3.95, 20.98], [0.37, 1.97, 21.14], [3.15, 5.92, 21.68], [4.78, 3.71, 21.73], [4.78, 0.23, 21.73], [1.73, 3.42, 22.69], [1.72, 0.53, 22.69], [0.36, 5.92, 23.26], [2.97, 1.97, 23.94], [5.51, 0.01, 23.53], [5.51, 3.93, 23.53], [2.59, 5.91, 23.79], [5.23, 1.97, 23.78], [3.73, 4.14, 24.52], [3.72, 7.68, 24.52], [4.99, 0.0, 50.94], [0.64, 1.98, 50.26], [2.12, 0.01, 50.56], [3.69, 0.01, 49.67], [3.91, 1.98, 49.28], [5.71, 7.89, 48.26], [2.85, 0.0, 47.71], [1.12, 0.01, 46.81], [3.97, 1.98, 46.64], [1.25, 1.97, 46.56], [5.39, 7.89, 45.47], [2.53, 7.88, 45.03], [4.11, 1.98, 43.94], [1.1, 1.98, 43.87], [3.95, 0.04, 43.68], [5.7, 7.88, 42.77], [2.81, 7.88, 42.25], [1.13, 1.97, 41.21], [0.91, 0.0, 40.91], [5.12, 7.89, 39.9], [3.56, 1.98, 39.72], [2.12, 3.95, 39.48], [4.97, 1.98, 37.64], [0.7, 0.01, 37.4], [2.26, 1.98, 37.22], [3.77, 1.98, 36.21], [3.99, 7.89, 35.91], [5.67, 1.96, 34.88], [2.84, 1.97, 34.35], [1.09, 2.0, 33.44], [3.96, 3.96, 33.25], [1.25, 0.0, 33.18], [5.39, 1.97, 32.09], [2.53, 1.96, 31.66], [4.11, 3.94, 30.55], [1.12, 0.01, 30.52], [3.98, 1.97, 30.33], [0.02, 1.97, 29.43], [2.86, 1.97, 28.86], [1.09, 3.94, 27.86], [0.87, 1.97, 27.5], [5.01, 1.97, 26.69], [3.55, 7.85, 26.92], [2.12, 1.97, 26.08], [4.99, 3.95, 50.94], [0.64, 5.93, 50.26], [2.12, 3.95, 50.56], [3.69, 3.95, 49.67], [3.91, 5.92, 49.28], [5.71, 3.94, 48.26], [2.85, 3.95, 47.71], [1.12, 3.95, 46.81], [3.97, 5.93, 46.64], [1.25, 5.92, 46.56], [5.39, 3.94, 45.47], [2.53, 3.93, 45.03], [4.11, 5.92, 43.94], [1.1, 5.92, 43.87], [3.95, 3.98, 43.68], [5.7, 3.94, 42.77], [2.81, 3.94, 42.25], [1.13, 5.91, 41.21], [0.91, 3.94, 40.91], [5.12, 3.94, 39.9], [3.56, 5.92, 39.72], [2.12, 0.0, 39.48], [4.97, 5.92, 37.64], [0.7, 3.96, 37.4], [2.26, 5.92, 37.22], [3.77, 5.93, 36.21], [3.99, 3.94, 35.91], [5.67, 5.9, 34.88], [2.84, 5.91, 34.35], [1.09, 5.95, 33.44], [3.96, 0.01, 33.25], [1.25, 3.95, 33.18], [5.39, 5.91, 32.09], [2.53, 5.91, 31.66], [4.11, 7.89, 30.55], [1.12, 3.94, 30.52], [3.98, 5.92, 30.34], [0.02, 5.91, 29.45], [2.87, 5.92, 28.86], [1.09, 0.01, 27.86], [0.86, 5.92, 27.53], [5.02, 5.91, 26.68], [3.55, 3.98, 26.92], [2.06, 5.91, 26.12]], "relaxed_positions_A": [[2.09, 3.76, 6.66], [2.09, 0.18, 6.66], [0.33, 5.92, 6.92], [3.08, 1.97, 7.4], [0.22, 7.85, 7.45], [0.22, 3.98, 7.44], [2.61, 5.92, 7.43], [5.35, 1.97, 7.69], [4.06, 4.49, 8.51], [4.07, 7.34, 8.51], [1.08, 4.36, 9.2], [1.09, 7.46, 9.2], [2.53, 1.97, 9.47], [5.36, 5.91, 9.98], [2.9, 7.87, 10.15], [2.9, 3.96, 10.15], [0.38, 1.97, 10.26], [3.2, 5.92, 10.85], [4.61, 3.38, 11.19], [4.61, 0.57, 11.19], [1.76, 3.41, 11.82], [1.76, 0.53, 11.82], [0.33, 5.92, 12.14], [3.22, 1.97, 12.74], [0.0, 0.0, 12.84], [0.0, 3.94, 12.84], [2.49, 5.92, 12.95], [5.39, 1.97, 13.55], [3.96, 4.48, 13.87], [3.96, 7.36, 13.87], [1.1, 4.48, 14.53], [1.1, 7.36, 14.53], [2.53, 1.97, 14.85], [5.35, 5.92, 15.45], [2.86, 0.0, 15.55], [2.86, 3.94, 15.55], [0.36, 1.97, 15.66], [3.18, 5.92, 16.26], [4.61, 3.41, 16.58], [4.61, 0.53, 16.58], [1.76, 3.41, 17.24], [1.76, 0.53, 17.24], [0.33, 5.92, 17.56], [3.22, 1.97, 18.16], [0.0, 0.0, 18.26], [0.0, 3.94, 18.26], [2.49, 5.92, 18.36], [5.39, 1.97, 18.96], [3.96, 4.48, 19.29], [3.96, 7.36, 19.29], [1.15, 4.5, 19.91], [1.15, 7.33, 19.91], [2.54, 1.97, 20.31], [5.33, 5.92, 20.84], [2.84, 7.89, 20.97], [2.84, 3.95, 20.97], [0.37, 1.97, 21.1], [3.17, 5.92, 21.68], [4.76, 3.68, 21.75], [4.76, 0.26, 21.75], [1.72, 3.43, 22.7], [1.72, 0.51, 22.7], [0.36, 5.92, 23.28], [2.99, 1.97, 23.92], [5.53, 0.02, 23.53], [5.53, 3.92, 23.53], [2.59, 5.92, 23.77], [5.26, 1.97, 23.86], [3.73, 4.15, 24.53], [3.73, 7.68, 24.53], [5.0, 0.0, 51.01], [0.65, 1.98, 50.32], [2.14, 0.01, 50.63], [3.7, 0.01, 49.73], [3.92, 1.98, 49.35], [5.73, 7.89, 48.33], [2.87, 0.0, 47.77], [1.13, 0.01, 46.87], [3.99, 1.98, 46.7], [1.26, 1.97, 46.62], [5.4, 7.89, 45.53], [2.55, 7.88, 45.1], [4.12, 1.98, 44.0], [1.12, 1.98, 43.94], [3.96, 0.04, 43.74], [5.72, 7.88, 42.84], [2.82, 7.88, 42.31], [1.14, 1.97, 41.28], [0.93, 0.0, 40.97], [5.13, 7.89, 39.96], [3.58, 1.98, 39.79], [2.13, 3.95, 39.55], [4.99, 1.98, 37.7], [0.72, 0.01, 37.46], [2.27, 1.98, 37.29], [3.78, 1.99, 36.28], [4.0, 7.89, 35.97], [5.69, 1.96, 34.94], [2.86, 1.97, 34.41], [1.11, 2.0, 33.51], [3.98, 3.96, 33.31], [1.27, 0.0, 33.24], [5.4, 1.97, 32.16], [2.55, 1.96, 31.72], [4.12, 3.94, 30.63], [1.14, 0.01, 30.56], [4.0, 1.97, 30.38], [0.02, 1.97, 29.48], [2.86, 1.97, 28.93], [1.13, 3.93, 27.92], [0.91, 1.97, 27.55], [5.03, 1.97, 26.76], [3.59, 7.86, 26.89], [2.13, 1.97, 26.12], [5.0, 3.95, 51.01], [0.65, 5.93, 50.32], [2.14, 3.95, 50.63], [3.7, 3.95, 49.73], [3.92, 5.92, 49.35], [5.73, 3.94, 48.33], [2.87, 3.95, 47.77], [1.13, 3.95, 46.87], [3.99, 5.93, 46.7], [1.26, 5.92, 46.62], [5.4, 3.94, 45.53], [2.55, 3.93, 45.1], [4.12, 5.92, 44.0], [1.12, 5.93, 43.94], [3.96, 3.98, 43.74], [5.72, 3.94, 42.84], [2.82, 3.94, 42.31], [1.14, 5.91, 41.28], [0.93, 3.95, 40.97], [5.13, 3.94, 39.96], [3.58, 5.92, 39.79], [2.13, 0.0, 39.55], [4.99, 5.92, 37.7], [0.72, 3.96, 37.46], [2.27, 5.92, 37.29], [3.78, 5.93, 36.28], [4.0, 3.95, 35.97], [5.69, 5.9, 34.94], [2.86, 5.91, 34.41], [1.11, 5.95, 33.51], [3.98, 0.01, 33.31], [1.27, 3.95, 33.24], [5.4, 5.92, 32.16], [2.55, 5.91, 31.72], [4.12, 7.89, 30.63], [1.14, 3.94, 30.56], [3.99, 5.92, 30.39], [0.02, 5.91, 29.51], [2.86, 5.92, 28.93], [1.13, 0.01, 27.92], [0.9, 5.92, 27.58], [5.04, 5.92, 26.76], [3.59, 3.98, 26.89], [2.07, 5.92, 26.16]], "largest_force_eV_per_A": 0.013}, "run_times": ["structure search with the learned potential PET-MAD and D3 (158 atoms): 258 s on 16 vCPUs (Intel Xeon).", "r²SCAN+rVV10 potentials and edges of a bulk crystal in our DFT code, 2 runs (20 to 22 atoms): 8 to 13 s each on 16 vCPUs (AMD EPYC).", "HSE06 band edges of a bulk crystal in our DFT code, 2 runs (20 to 22 atoms): 14 to 18 s each on 60 vCPUs (AMD EPYC).", "r²SCAN+rVV10 relaxation of a slab in our DFT code, 3 runs (70 to 158 atoms): 89 to 679 s each on 16 vCPUs (AMD EPYC).", "r²SCAN+rVV10 single point of a slab in our DFT code, 3 runs (70 to 158 atoms): 48 to 209 s each on 16 vCPUs (AMD EPYC)."]}